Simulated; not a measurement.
{"property": "how strain changes a point defect's energies", "host": "wurtzite AlN", "formula": "AlN", "defect": "Be on a site of Al paired with an interstitial H", "symbol": "Be_Al–H_i", "method": "Plane-wave PAW DFT, in a supercell of 160 sites with one k-point away from Γ, Gaussian smearing of 0.01 eV and no symmetry, at 0 K and without vibrations, dispersion or spin–orbit coupling. Each charge starts from its own lowest site, structure and spin, which a search of many sites, rebonded shapes and random moves had found in r²SCAN and HSE06, without strain and with an older build. HSE06 relaxed the atoms to 0.005 eV/Å without strain, and to 0.01 at each strain of the series. DD-r²SCAN and r²SCAN each moved the atoms again, without strain. Each method has its own lattice and elastic constants, and its cutoff's middle is 510 eV in HSE06, 570 eV in DD-r²SCAN and 570 eV in r²SCAN. DD-r²SCAN is a dielectric-dependent global hybrid on r²SCAN, whose 23.6% of exact exchange is the inverse of r²SCAN's optical permittivity. G₀W₀ gives only the slope of the host's gap, on r²SCAN's orbitals and lattice and among 6×6×2 k-points, and warned that its gap or screening isn't converged. Each relaxed cell was searched for lower electronic states. A strained one starts from the unstrained structure and magnetic order, so another form may come lower under strain. Dipoles come from the stress less the perfect supercell's, averaged over the defect's own symmetry. Charged formation energies have Kumagai and Oba's correction, with r²SCAN's static permittivity and its slope in the strain. Their dipoles take the band edge's own slope, in place of the program's estimated offset.", "known_error": "Against measurements, and as a share of their mean size, HSE06 missed the volumes of 12 dopants in Si, Ge, GaAs and diamond by 20% on average, the pressure shifts of 16 levels in Si, Ge, GaAs and InP by 19%, and the traceless dipoles of 6 defects in Si and diamond by 26%, with every clear sign right. Most of those levels' shifts are largely the band's own. No other host was checked, and so no oxide or nitride.", "definitions": "Strain and stress are positive in tension. The conventional cell's a lies along x and its b in the plane of x and y, and tensors are listed as xx, yy, zz, yz, xz and xy. The elastic dipole is minus the formation energy's slope in the strain, with the atoms' chemical potentials fixed. The relaxation volume is that energy's slope in the pressure, where 1 Å³ is 6.24 meV/GPa. It's the crystal's change of volume at a fixed number of sites. An atom's listed neighbours are only its nearest, and may leave out bonds that are over about a tenth longer. A charged defect's values depend on where its electrons go, and have the Fermi level tied to the valence band's top unless they name the conduction band. Where a strain splits either edge, dipoles and slopes take its mean, while the series takes the highest valence state and the lowest conduction one. Under biaxial strain the crystal is a film on the named plane with a free face, and under uniaxial stress a bar along the named direction with free sides, both by linear elasticity. Slopes are for the printed orientation under each equivalent plane or direction. The series takes at each sign the one that lowers the energy most, as if the defect could turn. Each charge is oriented and turned by itself, so the difference of two charges' printed slopes needn't be a level's. The values hold only for the printed form and its copies under the host's symmetry. Any form on an unlike site or along an unlike bond (basal instead of along c, or the reverse) wasn't strained, though it can lie close in energy and have slopes of the other sign.", "notes": ["At the charge -2: In the search this pair lay above its separated parts at every Fermi level, so it isn't bound, and would last only while they can't move."], "host_crystal": {"space_group": "P6_3mc", "a_b_c_Å": {"HSE06": [3.105, 3.105, 4.968], "DD-r²SCAN": [3.094, 3.094, 4.951], "r²SCAN": [3.107, 3.107, 4.979]}, "volume_per_atom_Å3": {"HSE06": 10.37, "DD-r²SCAN": 10.26, "r²SCAN": 10.41}, "bulk_modulus_GPa": {"HSE06": 212, "DD-r²SCAN": 220, "r²SCAN": 210}, "elastic_constants_in_HSE06_GPa": {"C11": 406, "C12": 140, "C13": 110, "C33": 381, "C44": 123, "C66": 133}, "band_gap_eV": {"HSE06": 5.62, "DD-r²SCAN": 6.79, "r²SCAN": 4.91}, "gap_under_pressure_meV_per_GPa": {"HSE06": 43.7, "DD-r²SCAN": 43.8, "r²SCAN": 42.1, "G₀W₀": 47.5}, "dipole_to_add_per_unit_charge_for_the_conduction_band_in_HSE06_eV": [12.2, 12.2, 4.4, 0.0, 0.0, 0.0]}, "states": [{"charge": 0, "net_spin_μB": 0, "structure_in_HSE06": {"point_group_within_0.1_Å": "3m", "in_words": "One Be has 3 N at 1.71 to 1.72 Å and 1 H at 1.80 Å, and lies 0.68 Å from a site of Al, which in the perfect crystal has 4 neighbours at a mean 1.89 Å. One H lies between the sites, with 1 N at 1.01 Å.", "nearest_atoms_Å": ["Be 0.00 0.00 -0.90", "H 0.00 0.00 0.90", "N 0.00 0.00 1.91", "N 0.00 1.71 -0.85", "N -1.48 -0.86 -0.85", "N 1.49 -0.86 -0.85"]}, "Bader_charges_and_volumes_in_HSE06": "Be +1.71 e and 1.6 Å³; H +0.31 e and 2.6 Å³; the perfect host's Al +2.48 e and 3.7 Å³; the perfect host's N -2.48 e and 17.0 Å³", "elastic_dipole_eV": {"HSE06": [-3.5, -3.5, 5.7, 0.0, 0.0, 0.0], "DD-r²SCAN": [-3.5, -3.5, 6.0, 0.0, 0.0, 0.0], "r²SCAN": [-3.4, -3.4, 5.8, 0.0, 0.0, 0.0]}, "relaxation_volume_Å3": {"HSE06": 0.0, "DD-r²SCAN": 0.1, "r²SCAN": 0.1}, "slopes_of_the_formation_energy": {"meV_per_%_of_biaxial_strain": {"(0 0 1)": {"HSE06": 102, "DD-r²SCAN": 103, "r²SCAN": 100}}, "meV_per_%_of_strain_under_uniaxial_stress": {"[1 0 0], [1 1 0], [0 1 0]": {"HSE06": 36, "DD-r²SCAN": 37, "r²SCAN": 36}}}}, {"charge": -2, "net_spin_μB": 0, "structure_in_HSE06": {"point_group_within_0.1_Å": "m", "in_words": "One H lies between the sites, with 3 Al at 1.73 Å. One Be has 4 N at 1.82 to 1.86 Å, and lies on a site of Al, which in the perfect crystal has 4 neighbours at a mean 1.89 Å.", "nearest_atoms_Å": ["H 0.00 0.90 -0.96", "Be 0.00 -0.90 0.96", "Al 0.00 2.53 -1.54", "Al -1.41 0.05 -1.50", "Al 1.41 0.05 -1.50", "N 0.00 -0.91 2.77", "N -1.53 -0.06 0.41", "N 1.53 -0.06 0.40", "N 0.00 -2.65 0.34"]}, "Bader_charges_and_volumes_in_HSE06": "H -0.86 e and 5.5 Å³; Be +1.72 e and 1.7 Å³", "elastic_dipole_eV": {"HSE06": [6.6, 6.2, -8.0, -0.2, 0.0, 0.0], "DD-r²SCAN": [6.9, 6.5, -7.8, -0.2, 0.0, 0.0], "r²SCAN": [6.4, 6.0, -8.1, -0.2, 0.0, 0.0]}, "relaxation_volume_Å3": {"HSE06": 0.7, "DD-r²SCAN": 0.9, "r²SCAN": 0.6}, "relaxation_volume_with_the_Fermi_level_at_the_conduction_band_Å3": {"HSE06": -13.3, "DD-r²SCAN": -13.1, "r²SCAN": -12.9}, "slopes_of_the_formation_energy": {"meV_per_%_of_biaxial_strain": {"(0 0 1)": {"HSE06": -174, "DD-r²SCAN": -179, "r²SCAN": -169}}, "meV_per_%_of_strain_under_uniaxial_stress": {"[1 0 0]": {"HSE06": -64, "DD-r²SCAN": -66, "r²SCAN": -63}, "[1 1 0], [0 1 0]": {"HSE06": -60, "DD-r²SCAN": -62, "r²SCAN": -59}}}}], "levels": [{"transition": "(0/-2)", "above_the_valence_band_eV": {"HSE06": 4.42, "DD-r²SCAN": 4.94, "r²SCAN": 3.8}, "growth_of_its_distance_from_the_valence_band_meV_per_GPa": {"HSE06": 2, "DD-r²SCAN": 3, "r²SCAN": 2}, "growth_of_its_distance_from_the_conduction_band_meV_per_GPa": {"HSE06": 41, "DD-r²SCAN": 41, "r²SCAN": 40}}], "agreement_of_the_methods": "Each of the defect's volumes and slopes has 3 methods. Of the 8 that aren't close to zero, they agree on every sign, and their range is a median 4% of the largest size. They agree on the order of the charges' volumes.", "series_in_HSE06": {"hydrostatic_pressure": {"volume_change_%": [-1.5, 0.0, 1.5], "pressure_GPa": [3.27, 0.0, -3.08], "band_gap_eV": [5.761, 5.623, 5.485], "charge_0": {"change_in_formation_energy_meV": [-2, 0, -2], "mean_distance_from_Be_to_its_3_nearest_N_Å": [1.705, 1.714, 1.724], "mean_distance_from_H_to_its_1_nearest_N_Å": [1.009, 1.01, 1.011]}, "charge_-2": {"change_in_formation_energy_meV": [9, 0, -17], "mean_distance_from_H_to_its_3_nearest_Al_Å": [1.724, 1.731, 1.737], "mean_distance_from_Be_to_its_4_nearest_N_Å": [1.822, 1.836, 1.849]}, "(0/-2)_above_the_valence_band_eV": [4.422, 4.408]}, "biaxial_strain_on_(0 0 1)": {"strain_%": [-2.0, -1.0, 0.0, 1.0, 2.0], "stress_GPa": [-10.51, -5.05, 0.0, 4.65, 8.92], "volume_change_per_unit_strain": 1.42, "band_gap_eV": [6.014, 5.84, 5.623, 5.405, 5.189], "rise_of_the_valence_top_beyond_its_mean_slope_meV": [28, -2, 0, -4, -15], "charge_0": {"change_in_formation_energy_meV": [-222, -107, 0, 97, 184], "mean_distance_from_Be_to_its_3_nearest_N_Å": [1.677, 1.695, 1.714, 1.735, 1.757], "mean_distance_from_H_to_its_1_nearest_N_Å": [1.009, 1.009, 1.01, 1.011, 1.011]}, "charge_-2": {"change_in_formation_energy_meV": [262, 171, 0, -175, -352], "mean_distance_from_H_to_its_3_nearest_Al_Å": [1.708, 1.719, 1.731, 1.742, 1.753], "mean_distance_from_Be_to_its_4_nearest_N_Å": [1.81, 1.823, 1.836, 1.85, 1.864]}}, "uniaxial_stress_along_[1 0 0]_unless_another_is_named": {"strain_%": [-1.0, 0.0, 1.0], "stress_GPa": [-3.53, 0.0, 3.35], "volume_change_per_unit_strain": 0.51, "band_gap_eV": [5.698, 5.623, 5.544], "charge_0": {"change_in_formation_energy_meV": [-37, 0, 35], "mean_distance_from_Be_to_its_3_nearest_N_Å": [1.708, 1.714, 1.722], "mean_distance_from_H_to_its_1_nearest_N_Å": [1.01, 1.01, 1.01]}, "charge_-2": {"direction": ["[1 1 0]", null, "[1 0 0]"], "change_in_formation_energy_meV": [60, 0, -64], "mean_distance_from_H_to_its_3_nearest_Al_Å": [1.726, 1.731, 1.734], "mean_distance_from_Be_to_its_4_nearest_N_Å": [1.831, 1.836, 1.841]}}}, "run_times": ["HSE06 relaxation and search for lower states of the perfect supercell, in the DFT code (160 atoms): 27 s on one H200.", "HSE06 relaxation and search for lower states, in the DFT code, 2 runs (161 atoms): 22 to 24 s each on one H100.", "HSE06 relaxations and searches for lower states under strain of the perfect supercell, in the DFT code, 4 runs (160 atoms): 36 to 61 s each on one H200.", "HSE06 relaxations and searches for lower states under strain, in the DFT code, 2 runs (161 atoms): 124 to 125 s each on one H100.", "DD-r²SCAN relaxation and search for lower states of the perfect supercell, in the DFT code (160 atoms): 27 s on one H200.", "DD-r²SCAN relaxation and search for lower states, in the DFT code, 2 runs (161 atoms): 28 to 29 s each on one H100.", "r²SCAN relaxation and search for lower states of the perfect supercell, in the DFT code (160 atoms): 79 s on 8 vCPUs (AMD EPYC).", "r²SCAN relaxation and search for lower states, in the DFT code, 2 runs (161 atoms): 98 to 103 s each on 8 vCPUs (AMD EPYC 9755)."]}